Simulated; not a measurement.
{"material": "F-43m InP(110) on I-42d CuInSe₂(110)", "family": "junctions of semiconductors and insulators", "design": {"substrate": "CuInSe2", "film": "InP", "fit": 1}, "method": "One abrupt interface between two stoichiometric slabs in vacuum, at 0 K, with the film strained to the substrate. Indices are on the axes of each space group's standard setting. Each crystal was relaxed beforehand in r²SCAN+rVV10 in VASP. The learned potential PET-MAD ranked its faces and endings, and with D3 chose the arrangement, and but for magnetic metals and some other magnets set the film's thinning and inner displacements and each slab's far face, which DFT holds as they are. r²SCAN+rVV10 in our DFT code (PAW, 480 eV, dipole correction) relaxed up to 6 Å on each side of the interface, and the same atoms of each slab alone, for up to three pairs of endings. The values are those of the pair with the highest work of separation less the cost of its two cuts, which is the potential's less what the bare slabs gain in DFT. Band edges are those of the unstrained bulk crystals in HSE06, plus any spin–orbit shift from r²SCAN in VASP, lined up by the atoms' potentials in each slab's middle, and followed to the interface along any field there.", "check_against_measurements": {"summary": "The valence offsets were compared with published measurements on 103 pairs, whatever face was measured, and the conduction offsets on 40, many of them derived from measured gaps. They were 0.91 and 0.93 eV off (root mean square). Half of the valence offsets were within 0.38 eV, but 19 missed by over 1 eV, and the worst by 3.9 eV. Sorted afterwards, those with a face that is said to be made neutral by a partly filled plane, or with a warning of a field, did no better than predicting no change, and those with a gap of over 6 eV were about 1.2 eV off. The work and the dipole are unchecked. About a fifth of the library was added after this comparison: most of its magnets, ordered alloys and semimetals, every crystal of over 24 atoms, and those with Pr, Nd or a noble gas.", "properties": {"valence offset": {"bar": "missed, with a mean error in a change of 0.92 eV, against a bar of 0.35 and 1.76 for predicting no change", "least_change_taken_as_resolved": "0.95 eV"}, "conduction offset": {"bar": "missed, with a mean error in a change of 0.70 eV, against a bar of 0.35 and 1.42 for predicting no change", "least_change_taken_as_resolved": "0.95 eV"}}}, "known_limit": "Our DFT code often warns that a k-mesh, which is shifted off Γ, lacks the crystal's symmetry. For 107 bulk crystals with that warning, the HSE06 gaps were within 0.1 eV of VASP's. Its effect on the slabs is untested.", "warnings": ["Nothing tests how far the two crystals would react in time, or whether this interface could be grown. Other faces, endings or oxygen contents can give very different values."], "caution": "Some of these results are doubtful; see the notes after them.", "substrate": {"formula": "CuInSe2", "space_group": "I-42d", "lattice_lengths_A": [5.786, 5.786, 11.613], "face": "(110)", "cells_in_the_ending": 1, "outer_planes_before_relaxing": "CuInSe₂, CuInSe₂ at 2.2 Å", "on_the_relaxed_bare_face": "each element's outermost atom lies at a depth of 0.0 Å for Se, 0.9 Å for In and 0.9 Å for Cu", "hse06_gap_eV": 0.74, "r2scan_rvv10_gap_without_spin_orbit_coupling_eV": 0.03, "spin_orbit_coupling_included": true, "bare_ionisation_energy_eV": 5.55, "bare_electron_affinity_eV": 4.81}, "film": {"formula": "InP", "space_group": "F-43m", "lattice_lengths_A": [5.886, 5.886, 5.886], "face": "(110)", "cells_in_the_ending": 1, "outer_planes_before_relaxing": "InP, InP at 2.1 Å", "on_the_relaxed_bare_face": "each element's outermost atom lies at a depth of 0.0 Å for P and 0.7 Å for In", "note": "The lattice lengths are the unstrained crystal's, and the bare levels the strained film's.", "hse06_gap_eV": 1.38, "r2scan_rvv10_gap_without_spin_orbit_coupling_eV": 1.06, "spin_orbit_coupling_included": true, "bare_ionisation_energy_eV": 5.57, "bare_electron_affinity_eV": 4.19}, "fit": "2 cells of InP(110) on 1 of CuInSe₂(110), with [1-1-2] along [1-11], in 47.5 Å² and 88 atoms; the film is strained by −1.4% and −1.7% in the plane and +1.2% along its normal", "values": {"valence_offset_eV": -0.18, "conduction_offset_eV": 0.46, "work_of_separation_J_per_m2": 1.39, "shortest_distance_across_A": 2.22, "interface_dipole_eV": -0.17, "alignment": "straddling (type I), with the lower conduction edge in CuInSe₂ and the higher valence edge in CuInSe₂"}, "standard_errors": {}, "definitions": {"valence_offset_eV": "The film's valence edge less the substrate's.", "conduction_offset_eV": "The film's conduction edge less the substrate's.", "work_of_separation_J_per_m2": "The energy to part the interface into two relaxed slabs, with the film still strained.", "shortest_distance_across_A": "The shortest distance between an atom of the substrate and one of the film.", "interface_dipole_eV": "How far joining raises the film's levels against the substrate's, from where a common vacuum level puts them."}, "search": ["the learned potential PET-MAD, with D3's dispersion, relaxed 32 placings, and has a work of separation of 1.38 J/m² for this one", "CuInSe₂ ends, before relaxing and in one cell of its face, in CuInSe₂, CuInSe₂ at 2.2 Å", "InP ends, before relaxing and in one cell of its face, in InP, InP at 2.1 Å"], "other_endings": [], "bonding": "shortest distance across 2.22 Å (P–Cu, the film's atom first); contacts within 1.17 times their covalent radii and 0.7 Å of both atoms' shortest: P–Cu 2.1 per nm² at 2.22 Å, P–In 2.1 per nm² at 2.52 Å, In–Se 4.2 per nm² at 2.65–2.70 Å", "structure": {"cell_A": [[7.103, 0.0, 0.0], [-2.39, 6.689, 0.0], [0.0, 0.0, 57.6]], "symbols": "Se Cu In Se Se Cu In Se Se Cu In Se Se Cu In Se Se Cu In Se Se Cu In Se Se Cu In Se Se Cu In Se Se Cu In Se Se Cu In Se Se Cu In Se In P In P In P In P In P In P In P In P In P In P In P In P In P In P In P In P In P In P In P In P In P In P", "substrate_atoms": 44, "positions_from_the_learned_potential_A": [[4.72, 4.08, 6.96], [2.67, 3.07, 7.68], [-1.91, 6.52, 7.66], [2.55, 0.93, 6.79], [1.19, 4.34, 9.0], [3.31, 0.13, 8.9], [5.92, 3.27, 9.1], [5.73, 0.69, 9.23], [2.28, 0.76, 11.0], [4.7, 6.68, 11.11], [2.36, 3.38, 11.12], [4.8, 4.27, 11.26], [5.99, 0.94, 13.05], [-1.2, 3.34, 13.17], [3.55, -0.0, 13.17], [1.1, 4.08, 13.3], [4.65, 4.08, 15.1], [2.36, 3.34, 15.22], [0.0, 0.0, 15.22], [2.44, 0.94, 15.34], [1.24, 4.28, 17.14], [3.55, 0.0, 17.26], [5.91, 3.34, 17.26], [5.85, 0.74, 17.39], [2.29, 0.74, 19.19], [0.0, 0.0, 19.31], [2.36, 3.34, 19.31], [4.79, 4.28, 19.43], [5.99, 0.94, 21.23], [-1.2, 3.34, 21.36], [3.55, -0.0, 21.36], [1.1, 4.08, 21.48], [4.64, 4.08, 23.26], [2.35, 3.34, 23.4], [0.0, 0.01, 23.4], [2.44, 0.94, 23.52], [1.24, 4.29, 25.31], [3.55, 0.01, 25.45], [-1.18, 3.33, 25.4], [5.85, 0.73, 25.56], [2.31, 0.76, 27.36], [-0.02, 0.15, 27.59], [2.26, 3.34, 27.53], [4.71, 4.37, 27.49], [1.43, 6.52, 50.14], [6.03, 0.78, 50.81], [7.04, 0.07, 48.55], [2.32, 0.89, 48.44], [3.5, 0.06, 46.33], [5.89, 0.87, 46.39], [7.03, 0.07, 44.26], [2.32, 0.89, 44.26], [3.48, 0.07, 42.16], [5.87, 0.89, 42.16], [7.03, 0.07, 40.05], [2.32, 0.89, 40.05], [3.48, 0.07, 37.94], [5.87, 0.89, 37.94], [7.03, 0.07, 35.84], [2.32, 0.89, 35.84], [3.48, 0.08, 33.74], [5.88, 0.89, 33.72], [7.0, 0.1, 31.58], [2.31, 0.88, 31.63], [3.58, 0.1, 29.59], [5.97, 0.82, 29.39], [-0.92, 3.18, 50.14], [1.28, 4.13, 50.81], [2.29, 3.41, 48.55], [4.68, 4.23, 48.44], [5.85, 3.4, 46.33], [1.15, 4.22, 46.39], [2.28, 3.42, 44.26], [4.67, 4.24, 44.26], [5.83, 3.42, 42.16], [1.12, 4.24, 42.16], [2.28, 3.42, 40.05], [4.67, 4.24, 40.05], [5.83, 3.42, 37.94], [1.12, 4.24, 37.94], [2.28, 3.42, 35.84], [4.67, 4.24, 35.84], [5.84, 3.41, 33.75], [1.12, 4.24, 33.74], [2.3, 3.4, 31.66], [4.67, 4.26, 31.65], [5.88, 3.29, 29.66], [1.12, 4.25, 29.57]], "relaxed_positions_A": [[4.72, 4.08, 6.96], [2.67, 3.07, 7.68], [-1.91, 6.52, 7.66], [2.55, 0.93, 6.79], [1.19, 4.34, 9.0], [3.31, 0.13, 8.9], [5.92, 3.27, 9.1], [5.73, 0.69, 9.23], [2.28, 0.76, 11.0], [4.7, 6.68, 11.11], [2.36, 3.38, 11.12], [4.8, 4.27, 11.26], [5.99, 0.94, 13.05], [-1.2, 3.34, 13.17], [3.55, 0.0, 13.17], [1.1, 4.08, 13.3], [4.65, 4.08, 15.1], [2.36, 3.34, 15.22], [0.0, 0.0, 15.22], [2.44, 0.94, 15.34], [1.24, 4.28, 17.14], [3.55, 0.0, 17.26], [5.91, 3.34, 17.26], [5.85, 0.74, 17.39], [2.29, 0.74, 19.19], [0.0, 0.0, 19.31], [2.36, 3.34, 19.31], [4.79, 4.28, 19.43], [5.99, 0.94, 21.23], [-1.2, 3.34, 21.36], [3.55, 0.0, 21.36], [1.1, 4.08, 21.48], [4.64, 4.08, 23.26], [2.35, 3.34, 23.4], [0.01, 0.01, 23.4], [2.44, 0.94, 23.52], [1.24, 4.29, 25.31], [3.56, 0.01, 25.45], [-1.18, 3.33, 25.39], [5.85, 0.73, 25.56], [2.3, 0.75, 27.36], [-0.02, 0.15, 27.59], [2.26, 3.34, 27.52], [4.71, 4.37, 27.49], [1.44, 6.52, 50.16], [6.03, 0.78, 50.83], [7.04, 0.07, 48.57], [2.33, 0.89, 48.46], [3.5, 0.06, 46.35], [5.9, 0.87, 46.41], [7.03, 0.07, 44.28], [2.32, 0.89, 44.28], [3.48, 0.07, 42.17], [5.87, 0.89, 42.17], [7.03, 0.07, 40.07], [2.32, 0.89, 40.07], [3.48, 0.07, 37.96], [5.87, 0.89, 37.96], [7.03, 0.07, 35.85], [2.32, 0.89, 35.85], [3.48, 0.08, 33.75], [5.88, 0.89, 33.74], [7.0, 0.1, 31.59], [2.31, 0.88, 31.64], [3.58, 0.1, 29.59], [5.97, 0.82, 29.39], [-0.92, 3.18, 50.16], [1.28, 4.13, 50.83], [2.3, 3.41, 48.57], [4.68, 4.24, 48.46], [5.86, 3.41, 46.35], [1.15, 4.22, 46.41], [2.28, 3.42, 44.28], [4.67, 4.24, 44.28], [5.84, 3.42, 42.17], [1.12, 4.24, 42.17], [2.28, 3.42, 40.07], [4.67, 4.24, 40.07], [5.84, 3.42, 37.96], [1.12, 4.24, 37.96], [2.28, 3.42, 35.85], [4.67, 4.24, 35.85], [5.84, 3.41, 33.76], [1.12, 4.24, 33.75], [2.3, 3.4, 31.67], [4.68, 4.26, 31.66], [5.88, 3.29, 29.66], [1.12, 4.25, 29.57]], "largest_force_eV_per_A": 0.008}, "notes_on_the_results": {"warnings": ["r²SCAN all but closes CuInSe₂'s gap, so its edges are less sure."]}, "run_times": ["structure search with the learned potential PET-MAD and D3 (88 atoms): 129 s on 16 vCPUs (AMD EPYC).", "r²SCAN+rVV10 potentials and edges of a bulk crystal in our DFT code, 2 runs (2 to 8 atoms): 10 to 13 s each on 16 vCPUs (AMD EPYC, Intel Xeon).", "HSE06 band edges of a bulk crystal in our DFT code, 2 runs (2 to 8 atoms): 13 to 19 s each on 16 vCPUs (AMD EPYC, Intel Xeon).", "r²SCAN+rVV10 relaxation of a slab in our DFT code, 3 runs (44 to 88 atoms): 91 to 235 s each on 16 vCPUs (AMD EPYC, Intel Xeon).", "r²SCAN+rVV10 single point of a slab in our DFT code, 3 runs (44 to 88 atoms): 23 to 132 s each on 16 vCPUs (AMD EPYC)."]}